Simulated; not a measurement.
{"formula": "TaRu6In5", "space_group": "Cmmm", "property": "orbital make-up of the electronic states", "method": {"name": "r²SCAN, with Löwdin's projections of the states", "program": "our DFT code", "known_error": "In our tests on 61 crystals, our DFT code and VASP agreed within 0.05 eV on a centre and 1 point on a share nine times in ten, but another choice of orbitals often changes a share by 10 to 60% of itself, and typically moves a centre by 0.1 eV, or by 0.3 for an early metal's d and 0.7 for a metal's p."}, "notes": ["Our DFT code projects the states on free atoms' orbitals, made orthogonal by Löwdin's method, and our own script averages over energy, so counts and shares are approximate.", "A shell's centre is the mean energy of the middle 80% of its filled states, over all its element's atoms, and its marks are the means around their 10% and 90% points. Its count includes its share of the bonds, so a formally empty shell has one too.", "Energies are from the Fermi level, and states are counted down to −12 eV, or −17 for Ta 5d, In 5s and In 5p. A shell may have gaps between its marks, so its centre is a mean and needn't be a level. Weight in a distant band can pull a mark far out, and the centre too.", "Densities of states are of both spins, and are converged to about 5%, except beside narrow peaks and in dips. Those at the Fermi level are averaged over about 0.1 eV, so beside a steep edge they take in its tail.", "The rest of the states lies in shells that aren't named, such as most elements' outer s, or in no orbital, as between the atoms. Most metals' empty p shells aren't projected on, so their neighbours' counts and shares take in part of that weight.", "These states are calculated without spin–orbit coupling, which would split In 5p and Ta 5d."], "values": {"filled_shells": {"Ta 5d": {"electrons_per_atom": 3.6, "centre_eV": -2.84, "lower_mark_eV": -5.0, "upper_mark_eV": -1.4}, "Ru 4d": {"electrons_per_atom": 7.5, "centre_eV": -1.8, "lower_mark_eV": -4.0, "upper_mark_eV": -0.4}, "In 5s": {"electrons_per_atom": 0.9, "centre_eV": -6.5, "lower_mark_eV": -8.6, "upper_mark_eV": -3.7}, "In 5p": {"electrons_per_atom": 2.0, "centre_eV": -3.53, "lower_mark_eV": -7.1, "upper_mark_eV": -1.1}}, "states_at_the_fermi_level_per_eV_per_atom": 0.6, "mean_states_per_eV_per_atom_in_ranges_from_the_fermi_level": {"−1.5 to 0 eV": 1.31, "−0.3 to 0 eV": 1.1, "0 to 0.3 eV": 0.42, "0 to 1.5 eV": 0.29}, "shares_at_the_fermi_level_percent": {"Ru 4d": 80, "In 5p": 10, "Ta 5d": 3, "In 5s": 1, "the rest": 5}, "states_at_the_fermi_level_per_eV_per_atom_of_its_element": {"Ta 5d": 0.23, "Ru 4d": 0.96, "In 5s": 0.014, "In 5p": 0.14}}, "structure": {"cell": {"a": 4.504, "b": 13.506, "c": 6.401}, "sites": [["Ta", "2a", 0, 0, 0], ["Ru", "4l", 0, 0.5, 0.2439], ["Ru", "8n", 0, 0.1635, 0.2456], ["In", "2d", 0, 0, 0.5], ["In", "4i", 0, 0.3335, 0], ["In", "4j", 0, 0.3332, 0.5]], "relaxed_in": "r²SCAN", "starting_structure": "a guess, made by putting other elements into a known structure and scaling its cell"}, "ground_state": {"method": "r²SCAN", "program": "our DFT code", "energy_above_hull_meV_per_atom": 105, "magnetic_order": "none"}, "notes_on_the_results": {"notes": ["Within 1.5 eV of the Fermi level the density of states, per eV and atom and averaged over about 0.1 eV, is highest (1.50) at −1.05 eV. Within 1.5 eV of the Fermi level it is lowest (0.16) at +1.00 eV."]}, "run_times": {"this_property": ["Our DFT code, r²SCAN single point with density of states (12 atoms, 384 k-points, 2,250-point k-mesh for the density of states): 42 s on 16 vCPUs (AMD EPYC)."]}}